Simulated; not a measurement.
{"formula": "Nb3WMo4", "space_group": "P4/mmm", "property": "Bader charges", "method": {"name": "r²SCAN, with Bader's analysis of the density", "program": "our DFT code", "known_error": "In our tests on over 100 crystals, our DFT code's and VASP's mean charges of an element differed by 0.01 e in the median, and by about 0.3 e at most, in perchlorates, where our DFT code's match a calculation with all the electrons."}, "notes": ["Sites are numbered by element in the order of the structure's list, and are given only where an element's atoms differ by 0.05 e or more.", "A Bader charge is not an oxidation state: in a salt it's usually smaller, and in an alloy it also counts how the atoms share the space.", "Our own script averages the atoms' charges, and gives any maximum of the density on a bond between two like atoms of a non-metal or metalloid to those atoms.", "Electrons between the atoms, as in an electride, count as an atom's unless the density has a maximum there.", "The values leave out spin–orbit coupling."], "caution": "The crystal's structure or ground state is in some doubt; see the notes after the results.", "structure": {"cell": {"a": 4.529, "c": 6.406}, "sites": [["Nb", "1a", 0, 0, 0], ["Nb", "1b", 0, 0, 0.5], ["Nb", "1c", 0.5, 0.5, 0], ["W", "1d", 0.5, 0.5, 0.5], ["Mo", "4i", 0, 0.5, 0.2528]], "relaxed_in": "r²SCAN", "starting_structure": "a guess, made by putting other elements into another crystal's structure, and relaxing or resizing it with learned potentials"}, "values": {"mean_charges_e": {"Nb": 0.64, "W": -0.31, "Mo": -0.4}, "charges_of_unlike_sites_e": {"Nb1": 0.59, "Nb2": 0.7, "Nb3": 0.62}, "mean_basin_volumes_Å3": {"Nb": 14.7, "W": 18.0, "Mo": 17.4}}, "ground_state": {"method": "r²SCAN", "program": "our DFT code", "energy_above_hull_meV_per_atom": 1, "magnetic_order": "none"}, "notes_on_the_results": {"notes": ["The remaining notes are on the crystal's structure and ground state.", "Learned potentials relaxed some other structures of this formula and put them higher, and DFT didn't calculate them, so one may still be lower."]}, "run_times": {"this_property": ["Our DFT code, r²SCAN single point with Bader charges (8 atoms, 640 k-points): 23 s on 4 vCPUs (AMD EPYC)."]}}